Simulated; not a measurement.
{"property": "nucleation of a metal on a surface: a small cluster, flat against heaped", "metal": "Zn", "atoms": 2, "substrate": "Si(100)-(2×1), with one H on each dimer atom", "series": ["Zn clusters on Si(100)-(2×1), with one H on each dimer atom, by the number of atoms", "Clusters of 2 atoms on Si(100)-(2×1), with one H on each dimer atom, by the metal", "Clusters of 2 Zn atoms, by the substrate"], "slab": "The slab was cut from the bulk crystal, with 7 atomic layers and an H-capped back. The lowest 2 layers and their H are held. Its cell has 80 atoms. This is the flat monohydride, whereas a wafer that was last cleaned in HF is rougher and richer in H.", "method": "Plane-wave PAW DFT, with a dipole correction, a 2×2 k-mesh shifted off Γ and 0.03 eV of Gaussian smearing, from which the energies are extrapolated to none. r²SCAN+rVV10 (cutoff 510 eV) chose the structures. PBEsol (510 eV) and rev-vdW-DF2 (510 eV) relaxed those again wherever they give a value, with no wider search. All are on r²SCAN+rVV10's lattice. HSE06+D3(BJ) (510 eV) gives single points on r²SCAN+rVV10's structures. In the DFT code each final energy had a search for lower electronic states with collinear spins, which doesn't try every magnetic order. There is no spin–orbit, zero-point or thermal term, and no vibrations were calculated. The free atom is in each method's lowest state, which needn't be the real atom's.", "search": "The learned potentials PET-MAD-S v1.6.0 and PET-OMat-S v1.0.0 (with D3) and a third one relaxed 406 random, grown and altered starts, some of them as deep as the lone adatom, and any that split or came within 4.3 Å of its periodic image was dropped. r²SCAN+rVV10 at 450 eV on a 1×1 k-mesh shifted off Γ began to relax 20 of their low structures, and went on with 11, of which 4 had the full settings. A potential also chose some of the relaxations' steps, but every structure here ends on DFT's own forces (at most 0.06 eV/Å, or 0.08 in the other relaxed methods).", "definitions": "A cluster is heaped if an atom sits on top of others, or stands over 1.2 Å above one and clearly further from the slab, so an upright one counts. Any other is called flat, and can be tilted, puckered or even three-dimensional. Either may be a saddle. One under which a bond of the slab has parted counts apart, as reacted. Reactions, alloying and defects weren't searched for. But for their difference, the energies are of the lower of flat and heaped, and a positive binding is a gain.", "known_errors": "This method missed our own marks against measurements. In r²SCAN+rVV10, dimers' binding on metals had a median error of 47% (0.09 eV; always guessing the measured median gives 34%), too strong in 6 of 14, with the right sign in 10 of 11 changes over 0.1 eV. Lone atoms' binding, nearly all on metals, had a median error of 26% (0.53 eV; always guessing the measured median gives 15%), too strong in 21 of 26, with the right sign in 48 of 62 changes over 0.1 eV. Whether the flat cluster of six is the lower gave the observed wetting in 50 of 59 pairs, and wrongly said 'wets' in 9 and 'does not wet' in 0, while guessing that metals alone are wetted gets 50. No nitride, silica or passivated face was among these. A search of twice the effort from another seed, on 25 random pairs of this sort, ended over 0.1 eV lower for 8 of 129 structures and as much higher for 1 (by at most 1.2 eV, or 11% of that one's binding against free atoms). It found 6 forms that the first hadn't, and missed 3. With a denser mesh (and a metal one layer thicker) or a wider sheet, the binding per atom of 12 clusters of four against free atoms moved by at most 0.09 eV (2%). Heaped less flat moved by at most 0.11 eV (10% of its mean size), but for one case whose new search missed the lowest heap, by 2.0 eV.", "doubts": ["Some of these results are doubtful; see the notes after them."], "energies_eV": {"heaped less flat, for the whole cluster (positive if flat is lower)": {"r²SCAN+rVV10": 0.13, "PBEsol": 0.25, "rev-vdW-DF2": 0.04, "HSE06+D3(BJ)": 0.09}, "binding per atom, against lone adatoms": {"r²SCAN+rVV10": 0.11, "PBEsol": 0.12, "rev-vdW-DF2": 0.04, "HSE06+D3(BJ)": -0.04}, "binding of the last atom, against a lone adatom": {"r²SCAN+rVV10": 0.23, "PBEsol": 0.24, "rev-vdW-DF2": 0.08, "HSE06+D3(BJ)": -0.07}, "energy per atom over the bulk metal": {"r²SCAN+rVV10": 1.3, "PBEsol": 1.09, "rev-vdW-DF2": 0.91}, "binding per atom, against free atoms": {"r²SCAN+rVV10": 0.39, "PBEsol": 0.49, "rev-vdW-DF2": 0.2, "HSE06+D3(BJ)": 0.41}}, "agreement_on_the_sign": {"heaped less flat, for the whole cluster (positive if flat is lower)": "too close to tell, as a value is within 0.05 eV of zero", "binding per atom, against lone adatoms": "too close to tell, as a value is within 0.04 eV of zero"}, "structures_in_r²SCAN+rVV10": {"surface_cell_ang": [[10.87, 0.0], [0.0, 10.87]], "flat": {"shape": "a line", "raised_atoms": 0, "distances_between_neighbours_ang": [2.69], "each_atom's_nearest_in_the_slab_ang": ["H 2.81, H 2.81, Si 2.88, Si 2.88, Si 3.20, Si 3.20", "H 2.80, H 2.80, Si 2.89, Si 2.89, Si 3.19, Si 3.19"], "heights_over_the_clean_slab's_highest_atom_but_H_ang": [0.82, 0.82], "largest_move_of_a_slab_atom_but_H_ang": 0.15, "bader_charge_e": 0.21, "atoms'_Hirshfeld_moments_muB": [0.0, 0.0], "moment_of_the_cell_muB": 0.0, "highest_filled_and_lowest_empty_level_on_the_mesh_from_the_vacuum_eV": [-4.77, -3.56], "binding_within_the_cluster_lifted_off_and_frozen_eV": 0.05, "binding_of_that_frozen_cluster_to_the_slab_eV": 0.72, "distance_to_its_periodic_image_ang": 9.2, "atoms_from_its_middle_ang": ["Zn 0.95 0.95 0.00", "Zn -0.95 -0.95 0.00"], "nearest_slab_atoms_ang": ["H 1.67 -1.69 0.64", "H -1.69 1.67 0.64", "Si 2.77 -0.09 -1.98", "Si -0.09 2.77 -1.98", "Si 0.07 -2.78 -1.98", "Si -2.79 0.07 -1.98", "Si 1.96 -1.98 -0.80", "Si -1.98 1.96 -0.80", "Si 1.34 1.34 -3.27", "Si -1.35 -1.35 -3.27", "H 4.23 1.24 0.60", "H 1.24 4.23 0.60", "H -1.25 -4.24 0.60", "H -4.24 -1.25 0.60"]}, "heaped": {"shape": "a line", "raised_atoms": 1, "distances_between_neighbours_ang": [2.65], "each_atom's_nearest_in_the_slab_ang": ["H 2.93, H 2.93", "Si 2.82, Si 2.84, H 2.97, H 2.98, H 2.98, H 2.98"], "heights_over_the_clean_slab's_highest_atom_but_H_ang": [3.27, 0.84], "largest_move_of_a_slab_atom_but_H_ang": 0.07, "bader_charge_e": 0.16, "atoms'_Hirshfeld_moments_muB": [0.0, 0.0], "moment_of_the_cell_muB": 0.0, "highest_filled_and_lowest_empty_level_on_the_mesh_from_the_vacuum_eV": [-4.76, -3.56], "binding_within_the_cluster_lifted_off_and_frozen_eV": 0.04, "binding_of_that_frozen_cluster_to_the_slab_eV": 0.61, "distance_to_its_periodic_image_ang": 10.4, "atoms_from_its_middle_ang": ["Zn -0.37 0.37 1.22", "Zn 0.37 -0.37 -1.22"], "nearest_slab_atoms_ang": ["Si 1.78 -1.78 -3.22", "Si -1.05 1.04 -3.23", "H 0.24 2.55 -0.64", "H -2.55 -0.24 -0.64", "H 3.29 -0.51 -0.64", "H 0.50 -3.29 -0.64", "Si 0.37 -0.37 -4.53", "Si 3.62 -0.89 -2.05", "Si 0.89 -3.63 -2.05", "Si -0.14 2.88 -2.06", "Si -2.88 0.14 -2.06"]}}, "states_in_HSE06+D3(BJ)": {"flat": {"moment_of_the_cell_muB": 0.0, "highest_filled_and_lowest_empty_level_on_the_mesh_from_the_vacuum_eV": [-4.77, -3.33]}, "heaped": {"moment_of_the_cell_muB": 0.0, "highest_filled_and_lowest_empty_level_on_the_mesh_from_the_vacuum_eV": [-4.77, -3.33]}, "clean slab": {"band_edges_from_the_vacuum_on_a_2x2_mesh_through_Gamma_eV": [-5.43, -3.59]}, "D3's_part_of_heaped_less_flat_which_can_jump_with_coordination_eV": 0.15}, "lone_adatom": {"binding_against_the_free_atom_eV": {"r²SCAN+rVV10": 0.27, "PBEsol": 0.37, "rev-vdW-DF2": 0.16, "HSE06+D3(BJ)": 0.44}, "in_r²SCAN+rVV10": {"each_atom's_nearest_in_the_slab_ang": ["H 2.95, H 2.95, H 2.95, H 2.95, Si 2.98, Si 2.98"], "heights_over_the_clean_slab's_highest_atom_but_H_ang": [1.02], "largest_move_of_a_slab_atom_but_H_ang": 0.05, "bader_charge_e": 0.1, "atoms'_Hirshfeld_moments_muB": [0.0], "moment_of_the_cell_muB": 0.0, "highest_filled_and_lowest_empty_level_on_the_mesh_from_the_vacuum_eV": [-5.24, -3.57]}}, "free_atom's_unpaired_electrons": {"r²SCAN+rVV10": 0.0, "PBEsol": 0.0, "rev-vdW-DF2": 0.0, "HSE06+D3(BJ)": 0.0}, "bulk_metal_cohesive_energy_eV": {"r²SCAN+rVV10": 1.69, "PBEsol": 1.58, "rev-vdW-DF2": 1.1}, "clean_slab_in_r²SCAN+rVV10": {"band_edges_from_the_vacuum_on_a_2x2_mesh_through_Gamma_eV": [-5.19, -3.77]}, "notes_on_the_results": {"doubts": ["The lone adatom is only metastable. A separate search found one that stretches or opens a bond of the surface, and is more strongly bound by 0.26 eV in r²SCAN+rVV10 (48% of its binding).", "The program questioned the state or energy of the lone adatom in HSE06+D3(BJ) (dispersion_reference_change)."]}, "run_times": ["relaxations with a learned potential, and not DFT, 5 runs (81 to 82 atoms): 1 to 8 s each on one shared H100.", "search for a cluster's structures on the learned potential PET-MAD-S v1.6.0, 2 runs (81 to 82 atoms): 206 to 209 s each on 8 vCPUs (AMD EPYC, Intel Xeon).", "search for a cluster's structures on the learned potential PET-OMat-S v1.0.0, 2 runs (81 to 82 atoms): 172 to 277 s each on 8 vCPUs (AMD EPYC).", "r²SCAN+rVV10 points of a first look at a cluster, in the DFT code, 8 runs (81 to 82 atoms): 9 to 13 s each on one H100.", "r²SCAN+rVV10 points of a first look at a cluster (first steps chosen on PET-MAD-S v1.6.0, corrected to them), in the DFT code, 9 runs (81 to 82 atoms): 16 to 26 s each on one H100.", "r²SCAN+rVV10 points of a first look at a cluster (first steps chosen on PET-OMat-S v1.0.0, corrected to them), in the DFT code, 8 runs (81 to 82 atoms): 13 to 18 s each on one H100.", "r²SCAN+rVV10 points that relax a cluster, in the DFT code, 4 runs (81 to 82 atoms): 9 to 11 s each on one H100.", "r²SCAN+rVV10 points that relax a cluster (first steps chosen on PET-MAD-S v1.6.0, corrected to them), in the DFT code, 4 runs (82 atoms): 16 to 21 s each on one H100.", "r²SCAN+rVV10 points that relax a cluster (first steps chosen on PET-OMat-S v1.0.0, corrected to them), in the DFT code, 2 runs (82 atoms): 24 to 28 s each on one H100.", "r²SCAN+rVV10 points that relax a cluster, with the search for lower states (first steps chosen on PET-MAD-S v1.6.0, corrected to them), in the DFT code, 3 runs (82 atoms): 20 to 22 s each on one H100.", "r²SCAN+rVV10 points that relax a cluster, with the search for lower states, in the DFT code, 2 runs (81 to 82 atoms): 14 to 15 s each on one H100.", "search for a cluster's structures at the lone adatom's depth, on the learned potential PET-MAD-S v1.6.0, 2 runs (82 atoms): 41 to 65 s each on 16 vCPUs (AMD EPYC, Intel Xeon).", "search for a cluster's structures at the lone adatom's depth, on the learned potential PET-OMat-S v1.0.0, 2 runs (82 atoms): 41 to 56 s each on 16 vCPUs (Intel Xeon).", "PBEsol points that relax a cluster, with the search for lower states (first steps chosen on PET-MAD-S v1.6.0, corrected to them), in the DFT code, 2 runs (82 atoms): 19 to 20 s each on one H100.", "rev-vdW-DF2 points that relax a cluster, with the search for lower states (first steps chosen on PET-MAD-S v1.6.0, corrected to them), in the DFT code, 2 runs (82 atoms): 22 to 24 s each on one H100.", "HSE06+D3(BJ) single point of a cluster on its slab, with the search for lower states, in the DFT code, 3 runs (81 to 82 atoms): 26 to 27 s each on one H100.", "r²SCAN+rVV10 single points of a cluster lifted off its slab, with the search for lower states, in the DFT code, 2 runs (2 atoms): 9 s each on one H100.", "r²SCAN+rVV10 relaxation of a clean slab (80 atoms): 55 s on 16 vCPUs (AMD EPYC).", "test of whether clusters break a slab's bonds, on the learned potential PET-MAD-S v1.6.0 (84 atoms): 95 s on 4 vCPUs (Intel Xeon).", "test of whether clusters break a slab's bonds, on the learned potential PET-OMat-S v1.0.0 (84 atoms): 54 s on 4 vCPUs (Intel Xeon).", "drawing of a cluster's random starts, 14 runs (81 to 86 atoms): 2 to 5 s each on 4 vCPUs (AMD EPYC, Intel Xeon).", "PBEsol relaxation of a clean slab, 2 runs (80 atoms): 13 to 35 s each on 16 vCPUs (AMD EPYC).", "PBEsol points that relax a cluster, with the search for lower states, in the DFT code (81 atoms): 13 s on one H100.", "rev-vdW-DF2 relaxation of a clean slab, 2 runs (80 atoms): 22 to 52 s each on 16 vCPUs (AMD EPYC).", "rev-vdW-DF2 points that relax a cluster, with the search for lower states, in the DFT code (81 atoms): 14 s on one H100.", "r²SCAN+rVV10 single point of a clean slab, with the search for lower states, in the DFT code (80 atoms): 62 s on 16 vCPUs (AMD EPYC).", "r²SCAN+rVV10 states of a free atom in the DFT code (1 atoms): 29 s on 8 vCPUs (AMD EPYC).", "r²SCAN+rVV10 relaxation of a bulk metal in the DFT code (2 atoms): 12 s on 8 vCPUs (AMD EPYC).", "r²SCAN+rVV10 single point of a clean slab, for its band edges, in the DFT code (80 atoms): 10 s on one H200.", "PBEsol single point of a clean slab, with the search for lower states, in the DFT code (80 atoms): 42 s on 16 vCPUs (AMD EPYC).", "PBEsol states of a free atom in the DFT code (1 atoms): 13 s on 8 vCPUs (AMD EPYC).", "PBEsol relaxation of a bulk metal in the DFT code (2 atoms): 9 s on 8 vCPUs (AMD EPYC).", "rev-vdW-DF2 single point of a clean slab, with the search for lower states, in the DFT code (80 atoms): 49 s on 16 vCPUs (AMD EPYC).", "rev-vdW-DF2 states of a free atom in the DFT code (1 atoms): 20 s on 8 vCPUs (AMD EPYC).", "rev-vdW-DF2 relaxation of a bulk metal in the DFT code (2 atoms): 12 s on 8 vCPUs (AMD EPYC).", "HSE06+D3(BJ) single point of a clean slab, with the search for lower states, in the DFT code (80 atoms): 26 s on one H200.", "HSE06+D3(BJ) states of a free atom in the DFT code (1 atoms): 50 s on 8 vCPUs (AMD EPYC).", "HSE06+D3(BJ) single point of a clean slab, for its band edges, in the DFT code (80 atoms): 11 s on one H100."]}